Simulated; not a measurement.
{"series": "Selective deposition: Mo(CO)₆ [hexacarbonylmolybdenum] on a layer of each inhibitor on amorphous Si₃N₄ with 4.3 NH₂ and 4.3 NH per nm²", "what_changes": "the inhibitor", "about": "These values are gathered from the members' own records, and the series may have further members that aren't given here. A pair of members is compared in the methods that have both. The methods disagree on it if two put it in opposite orders, each by more than any stated margin, and it's otherwise too close to tell if one is within that margin. Signs are counted likewise. A percentage is null where the mean size is within the margin. Agreement between methods doesn't show that they're right.", "quantities": [{"quantity": "the whole precursor's adsorption energy on the full layer, in eV", "methods_and_checks": ["Plane-wave PAW DFT on slabs in the DFT code. Learned potentials proposed the structures, r²SCAN+rVV10 converged them, and any other method is a single point on those. Energies have no zero-point terms. Each member has the fastest of its searched reactions, by transition-state theory at 250 °C and 10 Pa, so the sort can change along the series. A product can fall back until its by-product leaves, or until a further step uses it up, which is assumed to take a second. An H atom that splits off an arriving molecule on a metal is assumed not to return. The layer is one packing in a small periodic cell, on an ideal slab, and a missing molecule repeats in every cell. A real layer has a range of gaps, and boundaries and dirt, and can spread aside to make room. A co-reactant can also change it, as by hydrolysing a silane's remaining ligands. So these numbers don't say whether a real film grows. No barrier in a layer has been checked against a measurement. Forty cases on layers were searched again, from another seed and with twice the effort. In r²SCAN+rVV10, 76 bound states moved by 0.06 eV on average (5% of the binding), and three were lower by 0.2 to 0.9 eV. 126 reactions' tops moved by 0.15 eV (13% of their mean distance from the gas's level): 12 were lower by 0.2 to 1.3 eV, and 14 higher by 0.2 to 1.0. So the fastest rate at 250 °C moved over a hundredfold on 17 of 75 faces. Both searches share their potentials and their rules for sites, and can miss the same path. These are calculated steps on ideal slabs, and no forecast of whether or where a film grows, even where the methods agree. A rule that we built on such steps called 22 of 50 published cases of selective deposition rightly (44%), where always saying “no selectivity” gets 25."], "members": [{"member": "AcOH [acetic acid]", "r²SCAN+rVV10": -0.62, "rev-vdW-DF2": -0.51, "optB88-vdW": -0.78, "HSE06-D3(BJ)": -0.64, "ωB97M-V": -0.68}, {"member": "BuNH₂ [butylamine]", "rev-vdW-DF2": -0.47, "optB88-vdW": -0.78, "HSE06-D3(BJ)": -0.63, "ωB97M-V": -0.66}, {"member": "CF₃COOH [trifluoroacetic acid]", "r²SCAN+rVV10": -0.69, "rev-vdW-DF2": -0.4, "optB88-vdW": -0.79, "HSE06-D3(BJ)": -0.48, "ωB97M-V": -0.7}, {"member": "HCOOH [formic acid]", "r²SCAN+rVV10": -0.56, "rev-vdW-DF2": -0.46, "optB88-vdW": -0.71, "HSE06-D3(BJ)": -0.63, "ωB97M-V": -0.62}, {"member": "Hacac [acetylacetone (enol)]", "r²SCAN+rVV10": -0.51, "rev-vdW-DF2": -0.42, "optB88-vdW": -0.62, "HSE06-D3(BJ)": -0.5, "ωB97M-V": -0.54}, {"member": "Hhfac [hexafluoroacetylacetone (enol)]", "r²SCAN+rVV10": -0.53, "rev-vdW-DF2": -0.36, "optB88-vdW": -0.65, "HSE06-D3(BJ)": -0.41, "ωB97M-V": -0.5}, {"member": "Hthd [2,2,6,6-tetramethyl-3,5-heptanedione (enol)]", "r²SCAN+rVV10": -0.43, "rev-vdW-DF2": -0.35, "optB88-vdW": -0.59, "HSE06-D3(BJ)": -0.45, "ωB97M-V": -0.5}, {"member": "MeSO₃H [methanesulfonic acid]", "r²SCAN+rVV10": -0.67, "rev-vdW-DF2": -0.52, "optB88-vdW": -0.79, "HSE06-D3(BJ)": -0.71, "ωB97M-V": -0.73}, {"member": "PhSH [benzenethiol]", "r²SCAN+rVV10": -0.47, "rev-vdW-DF2": -0.37, "HSE06-D3(BJ)": -0.5, "ωB97M-V": -0.54}, {"member": "Si(nBu)(OH)₃ [butyltrihydroxysilane]", "r²SCAN+rVV10": -0.49, "rev-vdW-DF2": -0.42, "optB88-vdW": -0.69, "HSE06-D3(BJ)": -0.53, "ωB97M-V": -0.56}, {"member": "Si(nPr)Cl₃ [trichloro(propyl)silane]", "r²SCAN+rVV10": -0.6, "rev-vdW-DF2": -0.53, "optB88-vdW": -0.81, "HSE06-D3(BJ)": -0.66, "ωB97M-V": -0.68}, {"member": "benzotriazole", "r²SCAN+rVV10": -0.64, "rev-vdW-DF2": -0.5, "optB88-vdW": -0.81, "HSE06-D3(BJ)": -0.7, "ωB97M-V": -0.7}, {"member": "butanal", "r²SCAN+rVV10": -0.59, "rev-vdW-DF2": -0.46, "optB88-vdW": -0.75, "HSE06-D3(BJ)": -0.69, "ωB97M-V": -0.66}, {"member": "nPrCOOH [butanoic acid]", "r²SCAN+rVV10": -0.51, "rev-vdW-DF2": -0.39, "optB88-vdW": -0.67, "HSE06-D3(BJ)": -0.53}, {"member": "tBuCOOH [pivalic acid]", "r²SCAN+rVV10": -0.37, "rev-vdW-DF2": -0.31, "optB88-vdW": -0.5, "HSE06-D3(BJ)": -0.39, "ωB97M-V": -0.42}, {"member": "triazole [1,2,4-triazole]", "r²SCAN+rVV10": -0.66, "rev-vdW-DF2": -0.53, "optB88-vdW": -0.8, "HSE06-D3(BJ)": -0.68, "ωB97M-V": -0.75}]}, {"quantity": "the energy of the fastest reaction's top on the full layer, from the reactants, in eV", "methods_and_checks": ["Plane-wave PAW DFT on slabs in the DFT code. Learned potentials proposed the structures, r²SCAN+rVV10 converged them, and any other method is a single point on those. Energies have no zero-point terms. Each member has the fastest of its searched reactions, by transition-state theory at 250 °C and 10 Pa, so the sort can change along the series. A product can fall back until its by-product leaves, or until a further step uses it up, which is assumed to take a second. An H atom that splits off an arriving molecule on a metal is assumed not to return. The layer is one packing in a small periodic cell, on an ideal slab, and a missing molecule repeats in every cell. A real layer has a range of gaps, and boundaries and dirt, and can spread aside to make room. A co-reactant can also change it, as by hydrolysing a silane's remaining ligands. So these numbers don't say whether a real film grows. No barrier in a layer has been checked against a measurement. Forty cases on layers were searched again, from another seed and with twice the effort. In r²SCAN+rVV10, 76 bound states moved by 0.06 eV on average (5% of the binding), and three were lower by 0.2 to 0.9 eV. 126 reactions' tops moved by 0.15 eV (13% of their mean distance from the gas's level): 12 were lower by 0.2 to 1.3 eV, and 14 higher by 0.2 to 1.0. So the fastest rate at 250 °C moved over a hundredfold on 17 of 75 faces. Both searches share their potentials and their rules for sites, and can miss the same path. These are calculated steps on ideal slabs, and no forecast of whether or where a film grows, even where the methods agree. A rule that we built on such steps called 22 of 50 published cases of selective deposition rightly (44%), where always saying “no selectivity” gets 25."], "members": [{"member": "AcOH [acetic acid]", "note": "[C₂H₃O₂]* + Mo(CO)₆ → [C₂H₃O₂]Mo(CO)₅* + CO, where the inhibitor's group is in square brackets.", "r²SCAN+rVV10": 0.68, "rev-vdW-DF2": 0.88, "optB88-vdW": 0.55, "HSE06-D3(BJ)": 0.77, "ωB97M-V": 0.66}, {"member": "BuNH₂ [butylamine]", "note": "Mo(CO)₆ → Mo(CO)₅* + CO.", "r²SCAN+rVV10": 0.47, "rev-vdW-DF2": 0.6, "optB88-vdW": 0.26, "HSE06-D3(BJ)": 0.45, "ωB97M-V": 0.45}, {"member": "CF₃COOH [trifluoroacetic acid]", "note": "[C₂F₃O₂]* + Mo(CO)₆ → [C₂F₃O₂]Mo(CO)₅* + CO, where the inhibitor's group is in square brackets.", "r²SCAN+rVV10": 0.81, "rev-vdW-DF2": 0.98, "optB88-vdW": 0.62, "HSE06-D3(BJ)": 0.93, "ωB97M-V": 0.76}, {"member": "HCOOH [formic acid]", "note": "[CHO₂]* + Mo(CO)₆ → [CHO₂]Mo(CO)₅* + CO, where the inhibitor's group is in square brackets.", "r²SCAN+rVV10": 0.78, "rev-vdW-DF2": 0.91, "optB88-vdW": 0.66, "HSE06-D3(BJ)": 0.83, "ωB97M-V": 0.75}, {"member": "Hacac [acetylacetone (enol)]", "note": "[C₅H₇O₂]* + Mo(CO)₆ → [C₅H₇O₂]Mo(CO)₅* + CO, where the inhibitor's group is in square brackets.", "r²SCAN+rVV10": 0.65, "rev-vdW-DF2": 0.75, "optB88-vdW": 0.49, "HSE06-D3(BJ)": 0.68, "ωB97M-V": 0.66}, {"member": "Hhfac [hexafluoroacetylacetone (enol)]", "note": "[C₅HF₆O₂]* + Mo(CO)₆ → [C₅HF₆O₂]Mo(CO)₅* + CO, where the inhibitor's group is in square brackets.", "r²SCAN+rVV10": 1.11, "rev-vdW-DF2": 1.33, "optB88-vdW": 1.04, "HSE06-D3(BJ)": 1.33, "ωB97M-V": 1.14}, {"member": "Hthd [2,2,6,6-tetramethyl-3,5-heptanedione (enol)]", "note": "[C₁₁H₁₉O₂]* + Mo(CO)₆ → [C₁₁H₁₉O₂]Mo(CO)₅* + CO, where the inhibitor's group is in square brackets.", "r²SCAN+rVV10": 1.57, "rev-vdW-DF2": 1.66, "optB88-vdW": 1.41, "HSE06-D3(BJ)": 1.61, "ωB97M-V": 1.48}, {"member": "MeSO₃H [methanesulfonic acid]", "note": "[CH₃O₃S]* + Mo(CO)₆ → [CH₃O₃S]Mo(CO)₅* + CO, where the inhibitor's group is in square brackets.", "r²SCAN+rVV10": 0.71, "rev-vdW-DF2": 0.83, "optB88-vdW": 0.49, "HSE06-D3(BJ)": 0.64, "ωB97M-V": 0.57}, {"member": "PhSH [benzenethiol]", "note": "[C₆H₅S]* + Mo(CO)₆ → [C₆H₅S]Mo(CO)₅* + CO, where the inhibitor's group is in square brackets.", "r²SCAN+rVV10": 2.23, "rev-vdW-DF2": 2.43, "optB88-vdW": 2.07, "HSE06-D3(BJ)": 2.36, "ωB97M-V": 2.21}, {"member": "Si(nBu)(OH)₃ [butyltrihydroxysilane]", "note": "[C₄H₁₁O₃Si]* + Mo(CO)₆ → [C₄H₁₁O₃Si]Mo(CO)₅* + CO, where the inhibitor's group is in square brackets. Its top is a constrained structure, and no saddle.", "r²SCAN+rVV10": 1.19, "rev-vdW-DF2": 1.43, "optB88-vdW": 1.04, "HSE06-D3(BJ)": 1.27, "ωB97M-V": 1.03}, {"member": "Si(nPr)Cl₃ [trichloro(propyl)silane]", "note": "Mo(CO)₆ → Mo(CO)₅* + CO.", "r²SCAN+rVV10": 1.78, "rev-vdW-DF2": 2.0, "optB88-vdW": 1.63, "HSE06-D3(BJ)": 1.83, "ωB97M-V": 1.67}, {"member": "benzotriazole", "note": "[C₆H₄N₃]* + Mo(CO)₆ → [C₆H₄N₃]Mo(CO)₅* + CO, where the inhibitor's group is in square brackets. Somewhere on its path other bonds changed too, or an inhibitor was pushed up.", "r²SCAN+rVV10": 1.08, "rev-vdW-DF2": 1.31, "optB88-vdW": 0.91, "HSE06-D3(BJ)": 1.11, "ωB97M-V": 0.93}, {"member": "butanal", "note": "Mo(CO)₆ → Mo(CO)₅* + CO.", "rev-vdW-DF2": 0.67, "optB88-vdW": 0.35, "HSE06-D3(BJ)": 0.52, "ωB97M-V": 0.55}, {"member": "nPrCOOH [butanoic acid]", "note": "[C₄H₇O₂]* + Mo(CO)₆ → [C₄H₇O₂]Mo(CO)₅* + CO, where the inhibitor's group is in square brackets.", "r²SCAN+rVV10": 0.88, "rev-vdW-DF2": 1.04, "optB88-vdW": 0.64, "HSE06-D3(BJ)": 0.89, "ωB97M-V": 0.77}, {"member": "tBuCOOH [pivalic acid]", "note": "[C₅H₉O₂]* + Mo(CO)₆ → [C₅H₉O₂]Mo(CO)₅* + CO, where the inhibitor's group is in square brackets. Its top is a constrained structure, and no saddle.", "r²SCAN+rVV10": 1.35, "rev-vdW-DF2": 1.59, "optB88-vdW": 1.25, "HSE06-D3(BJ)": 1.44, "ωB97M-V": 1.14}, {"member": "triazole [1,2,4-triazole]", "note": "[C₂H₂N₃]* + Mo(CO)₆ → [C₂H₂N₃]Mo(CO)₅* + CO, where the inhibitor's group is in square brackets.", "r²SCAN+rVV10": 0.64, "rev-vdW-DF2": 0.76, "optB88-vdW": 0.47, "HSE06-D3(BJ)": 0.63, "ωB97M-V": 0.53}]}, {"quantity": "the whole precursor's adsorption energy on the layer with one molecule missing, in eV", "methods_and_checks": ["Plane-wave PAW DFT on slabs in the DFT code. Learned potentials proposed the structures, r²SCAN+rVV10 converged them, and any other method is a single point on those. Energies have no zero-point terms. Each member has the fastest of its searched reactions, by transition-state theory at 250 °C and 10 Pa, so the sort can change along the series. A product can fall back until its by-product leaves, or until a further step uses it up, which is assumed to take a second. An H atom that splits off an arriving molecule on a metal is assumed not to return. The layer is one packing in a small periodic cell, on an ideal slab, and a missing molecule repeats in every cell. A real layer has a range of gaps, and boundaries and dirt, and can spread aside to make room. A co-reactant can also change it, as by hydrolysing a silane's remaining ligands. So these numbers don't say whether a real film grows. No barrier in a layer has been checked against a measurement. Forty cases on layers were searched again, from another seed and with twice the effort. In r²SCAN+rVV10, 76 bound states moved by 0.06 eV on average (5% of the binding), and three were lower by 0.2 to 0.9 eV. 126 reactions' tops moved by 0.15 eV (13% of their mean distance from the gas's level): 12 were lower by 0.2 to 1.3 eV, and 14 higher by 0.2 to 1.0. So the fastest rate at 250 °C moved over a hundredfold on 17 of 75 faces. Both searches share their potentials and their rules for sites, and can miss the same path. These are calculated steps on ideal slabs, and no forecast of whether or where a film grows, even where the methods agree. A rule that we built on such steps called 22 of 50 published cases of selective deposition rightly (44%), where always saying “no selectivity” gets 25."], "members": [{"member": "AcOH [acetic acid]", "r²SCAN+rVV10": -0.63, "rev-vdW-DF2": -0.46, "optB88-vdW": -0.77, "HSE06-D3(BJ)": -0.65, "ωB97M-V": -0.67}, {"member": "BuNH₂ [butylamine]", "r²SCAN+rVV10": -0.59, "rev-vdW-DF2": -0.47, "optB88-vdW": -0.77, "HSE06-D3(BJ)": -0.7, "ωB97M-V": -0.67}, {"member": "CF₃COOH [trifluoroacetic acid]", "r²SCAN+rVV10": -0.69, "rev-vdW-DF2": -0.53, "optB88-vdW": -0.84, "HSE06-D3(BJ)": -0.66, "ωB97M-V": -0.72}, {"member": "HCOOH [formic acid]", "r²SCAN+rVV10": -0.67, "rev-vdW-DF2": -0.54, "optB88-vdW": -0.77, "HSE06-D3(BJ)": -0.7, "ωB97M-V": -0.71}, {"member": "Hacac [acetylacetone (enol)]", "r²SCAN+rVV10": -0.65, "rev-vdW-DF2": -0.55, "optB88-vdW": -0.88, "HSE06-D3(BJ)": -0.62, "ωB97M-V": -0.72}, {"member": "Hhfac [hexafluoroacetylacetone (enol)]", "r²SCAN+rVV10": -0.72, "rev-vdW-DF2": -0.56, "optB88-vdW": -0.89, "HSE06-D3(BJ)": -0.73, "ωB97M-V": -0.79}, {"member": "Hthd [2,2,6,6-tetramethyl-3,5-heptanedione (enol)]", "r²SCAN+rVV10": -0.66, "rev-vdW-DF2": -0.51, "optB88-vdW": -0.84, "HSE06-D3(BJ)": -0.75, "ωB97M-V": -0.74}, {"member": "MeSO₃H [methanesulfonic acid]", "r²SCAN+rVV10": -0.7, "optB88-vdW": -0.86, "HSE06-D3(BJ)": -0.77, "ωB97M-V": -0.76}, {"member": "PhSH [benzenethiol]", "r²SCAN+rVV10": -0.49, "rev-vdW-DF2": -0.4, "optB88-vdW": -0.67, "HSE06-D3(BJ)": -0.56, "ωB97M-V": -0.52}, {"member": "Si(nBu)(OH)₃ [butyltrihydroxysilane]", "r²SCAN+rVV10": -0.82, "rev-vdW-DF2": -0.74, "optB88-vdW": -1.11, "HSE06-D3(BJ)": -0.87, "ωB97M-V": -0.88}, {"member": "Si(nPr)Cl₃ [trichloro(propyl)silane]", "r²SCAN+rVV10": -0.53, "rev-vdW-DF2": -0.44, "optB88-vdW": -0.67, "ωB97M-V": -0.57}, {"member": "benzotriazole", "r²SCAN+rVV10": -0.69, "rev-vdW-DF2": -0.54, "optB88-vdW": -0.89, "HSE06-D3(BJ)": -0.75, "ωB97M-V": -0.78}, {"member": "nPrCOOH [butanoic acid]", "r²SCAN+rVV10": -0.65, "rev-vdW-DF2": -0.54, "optB88-vdW": -0.82, "HSE06-D3(BJ)": -0.66, "ωB97M-V": -0.69}, {"member": "tBuCOOH [pivalic acid]", "rev-vdW-DF2": -0.51, "optB88-vdW": -0.81, "HSE06-D3(BJ)": -0.66, "ωB97M-V": -0.66}, {"member": "triazole [1,2,4-triazole]", "r²SCAN+rVV10": -0.72, "rev-vdW-DF2": -0.61, "optB88-vdW": -0.87, "HSE06-D3(BJ)": -0.78, "ωB97M-V": -0.79}]}, {"quantity": "the energy of the fastest reaction's top on the layer with one molecule missing, from the reactants, in eV", "methods_and_checks": ["Plane-wave PAW DFT on slabs in the DFT code. Learned potentials proposed the structures, r²SCAN+rVV10 converged them, and any other method is a single point on those. Energies have no zero-point terms. Each member has the fastest of its searched reactions, by transition-state theory at 250 °C and 10 Pa, so the sort can change along the series. A product can fall back until its by-product leaves, or until a further step uses it up, which is assumed to take a second. An H atom that splits off an arriving molecule on a metal is assumed not to return. The layer is one packing in a small periodic cell, on an ideal slab, and a missing molecule repeats in every cell. A real layer has a range of gaps, and boundaries and dirt, and can spread aside to make room. A co-reactant can also change it, as by hydrolysing a silane's remaining ligands. So these numbers don't say whether a real film grows. No barrier in a layer has been checked against a measurement. Forty cases on layers were searched again, from another seed and with twice the effort. In r²SCAN+rVV10, 76 bound states moved by 0.06 eV on average (5% of the binding), and three were lower by 0.2 to 0.9 eV. 126 reactions' tops moved by 0.15 eV (13% of their mean distance from the gas's level): 12 were lower by 0.2 to 1.3 eV, and 14 higher by 0.2 to 1.0. So the fastest rate at 250 °C moved over a hundredfold on 17 of 75 faces. Both searches share their potentials and their rules for sites, and can miss the same path. These are calculated steps on ideal slabs, and no forecast of whether or where a film grows, even where the methods agree. A rule that we built on such steps called 22 of 50 published cases of selective deposition rightly (44%), where always saying “no selectivity” gets 25."], "members": [{"member": "AcOH [acetic acid]", "note": "[C₂H₃O₂]* + Mo(CO)₆ → [C₂H₃O₂]Mo(CO)₅* + CO, where the inhibitor's group is in square brackets.", "r²SCAN+rVV10": 0.57, "rev-vdW-DF2": 0.72, "optB88-vdW": 0.41, "HSE06-D3(BJ)": 0.63, "ωB97M-V": 0.56}, {"member": "BuNH₂ [butylamine]", "note": "Mo(CO)₆ → Mo(CO)₅* + CO.", "r²SCAN+rVV10": 0.56, "rev-vdW-DF2": 0.71, "optB88-vdW": 0.38, "HSE06-D3(BJ)": 0.51, "ωB97M-V": 0.51}, {"member": "CF₃COOH [trifluoroacetic acid]", "note": "[C₂F₃O₂]* + Mo(CO)₆ → [C₂F₃O₂]Mo(CO)₅* + CO, where the inhibitor's group is in square brackets.", "r²SCAN+rVV10": 0.78, "rev-vdW-DF2": 0.98, "optB88-vdW": 0.64, "HSE06-D3(BJ)": 0.88, "ωB97M-V": 0.71}, {"member": "HCOOH [formic acid]", "note": "[CHO₂]* + Mo(CO)₆ → [CHO₂]Mo(CO)₅* + CO, where the inhibitor's group is in square brackets.", "r²SCAN+rVV10": 0.62, "rev-vdW-DF2": 0.74, "optB88-vdW": 0.47, "HSE06-D3(BJ)": 0.61, "ωB97M-V": 0.56}, {"member": "Hacac [acetylacetone (enol)]", "note": "[C₅H₇O₂]* + Mo(CO)₆ → [C₅H₇O₂]Mo(CO)₅* + CO, where the inhibitor's group is in square brackets.", "r²SCAN+rVV10": 0.59, "rev-vdW-DF2": 0.69, "optB88-vdW": 0.35, "HSE06-D3(BJ)": 0.74, "ωB97M-V": 0.64}, {"member": "Hhfac [hexafluoroacetylacetone (enol)]", "note": "[C₅HF₆O₂]* + Mo(CO)₆ → [C₅HF₆O₂]Mo(CO)₅* + CO, where the inhibitor's group is in square brackets.", "r²SCAN+rVV10": 0.78, "rev-vdW-DF2": 0.95, "optB88-vdW": 0.6, "HSE06-D3(BJ)": 0.77, "ωB97M-V": 0.68}, {"member": "Hthd [2,2,6,6-tetramethyl-3,5-heptanedione (enol)]", "note": "Mo(CO)₆ → Mo(CO)₅* + CO.", "r²SCAN+rVV10": 0.57, "rev-vdW-DF2": 0.76, "optB88-vdW": 0.36, "HSE06-D3(BJ)": 0.48, "ωB97M-V": 0.45}, {"member": "MeSO₃H [methanesulfonic acid]", "note": "Mo(CO)₆ → Mo(CO)₅* + CO.", "r²SCAN+rVV10": 0.82, "rev-vdW-DF2": 1.01, "optB88-vdW": 0.64, "HSE06-D3(BJ)": 0.78, "ωB97M-V": 0.69}, {"member": "PhSH [benzenethiol]", "note": "Mo(CO)₆ → Mo(CO)₅* + CO.", "r²SCAN+rVV10": 0.88, "rev-vdW-DF2": 1.03, "optB88-vdW": 0.69, "HSE06-D3(BJ)": 0.9, "ωB97M-V": 0.94}, {"member": "Si(nBu)(OH)₃ [butyltrihydroxysilane]", "note": "[C₄H₁₁O₃Si]* + Mo(CO)₆ → [C₄H₁₁O₃Si]Mo(CO)₅* + CO, where the inhibitor's group is in square brackets.", "r²SCAN+rVV10": 0.57, "rev-vdW-DF2": 0.72, "optB88-vdW": 0.3, "HSE06-D3(BJ)": 0.66, "ωB97M-V": 0.52}, {"member": "Si(nPr)Cl₃ [trichloro(propyl)silane]", "note": "Mo(CO)₆ → Mo(CO)₅* + CO.", "r²SCAN+rVV10": 1.35, "rev-vdW-DF2": 1.58, "optB88-vdW": 1.21, "HSE06-D3(BJ)": 1.33, "ωB97M-V": 1.16}, {"member": "benzotriazole", "note": "[C₆H₄N₃]* + Mo(CO)₆ → [C₆H₄N₃]Mo(CO)₅* + CO, where the inhibitor's group is in square brackets.", "r²SCAN+rVV10": 0.73, "rev-vdW-DF2": 0.86, "optB88-vdW": 0.43, "HSE06-D3(BJ)": 0.62, "ωB97M-V": 0.49}, {"member": "nPrCOOH [butanoic acid]", "note": "[C₄H₇O₂]* + Mo(CO)₆ → [C₄H₇O₂]Mo(CO)₅* + CO, where the inhibitor's group is in square brackets.", "r²SCAN+rVV10": 0.77, "rev-vdW-DF2": 0.89, "optB88-vdW": 0.51, "HSE06-D3(BJ)": 0.79, "ωB97M-V": 0.65}, {"member": "tBuCOOH [pivalic acid]", "note": "[C₅H₉O₂]* + Mo(CO)₆ → [C₅H₉O₂]Mo(CO)₅* + CO, where the inhibitor's group is in square brackets.", "r²SCAN+rVV10": 0.8, "rev-vdW-DF2": 0.96, "optB88-vdW": 0.59, "HSE06-D3(BJ)": 0.77, "ωB97M-V": 0.64}, {"member": "triazole [1,2,4-triazole]", "note": "[C₂H₂N₃]* + Mo(CO)₆ → [C₂H₂N₃]Mo(CO)₅* + CO, where the inhibitor's group is in square brackets.", "r²SCAN+rVV10": 0.61, "rev-vdW-DF2": 0.74, "optB88-vdW": 0.45, "HSE06-D3(BJ)": 0.61, "ωB97M-V": 0.48}]}]}